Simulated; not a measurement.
{"formula": "YPt4In6", "space_group": "I-42m", "property": "plasma frequency and Fermi velocity", "method": {"name": "r²SCAN", "program": "The DFT code and BoltzTraP2 26.3.1", "known_error": "In our tests on 28 metals, its plasma frequencies missed the measured ones by 13% in the median and were mostly too high, most of all in the magnets Fe and FeSn, at 1.7 and 2.6 times the measured."}, "notes": ["BoltzTraP2 interpolated the bands from 102 irreducible k-points. The sums over the Fermi surface are at 300 K, without spin–orbit coupling. The plasma frequency is Drude's, unscreened. All electrons are taken to have one mean free path λ, which isn't calculated. Correlations that make electrons heavier are left out."], "values": {"plasma_frequency_eV": 2.89, "rms_fermi_velocity_1e5_m_per_s": 6.3, "resistivity_times_mean_free_path_1e-16_ohm_m2": 38.0, "lowest_plasma_frequency_eV": 2.58, "highest_plasma_frequency_eV": 3.04, "resistivity_times_mean_free_path_along_best_axis_1e-16_ohm_m2": 34.9, "resistivity_times_mean_free_path_along_worst_axis_1e-16_ohm_m2": 46.1}, "structure": {"cell": {"a": 6.985, "c": 9.939}, "sites": [["Y", "2a", 0, 0, 0], ["Pt", "8i", 0.1868, 0.1868, 0.4278], ["In", "4c", 0, 0.5, 0], ["In", "8i", 0.166, 0.166, 0.7063]], "relaxed_in": "r²SCAN", "starting_structure": "a guess, made by putting other elements into a known structure and scaling its cell"}, "ground_state": {"method": "r²SCAN", "program": "dft", "energy_above_hull_meV_per_atom": 53, "magnetic_order": "none"}, "notes_on_the_results": {"notes": ["The plasma frequency is 3.04 eV in the ab plane and 2.58 along c, with a root mean square of 2.89. On their own k-mesh, these sums have 0.18 states per eV and atom at the Fermi level.", "The resistivity times λ is 34.9 × 10⁻¹⁶ Ω m² in the ab plane and 46.1 along c, with a harmonic mean of 38.0."]}, "run_times": {"this_property": ["r²SCAN single point with band energies (11 atoms, 200 k-points, bands at 40 k-points): 27 s on 4 vCPUs (AMD EPYC).", "r²SCAN single point with band energies, 2 runs (11 atoms, 200 k-points): 12 s (bands at 102 k-points) and 33 s (bands at 320 k-points) on 16 vCPUs (AMD EPYC).", "BoltzTraP2, band interpolation and Boltzmann transport, 2 runs (11 atoms): 4 s (6 bands, 102 irreducible k-points) and 6 s (5 bands, 40 irreducible k-points) on 4 vCPUs.", "Together these used 14 vCPU-minutes."]}}